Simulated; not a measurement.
{"material": "Cmcm SrSn(010) on C2/m AlWO₄(20-1)", "family": "metals on semiconductors and insulators", "design": {"substrate": "AlWO4", "film": "SrSn", "fit": 1}, "method": "One abrupt interface between two stoichiometric slabs in vacuum, at 0 K, with the film strained to the substrate. Indices are on the axes of each space group's standard setting. Each crystal was relaxed beforehand in r²SCAN+rVV10 in VASP. The learned potential PET-MAD ranked its faces and endings, and with D3 chose the arrangement, and but for magnetic metals and some other magnets set the film's thinning and inner displacements and each slab's far face, which DFT holds as they are. r²SCAN+rVV10 in our DFT code (PAW, 480 eV, dipole correction) relaxed up to 6 Å on each side of the interface, and the same atoms of each slab alone, for up to three pairs of endings. The values are those of the pair with the highest work of separation less the cost of its two cuts, which is the potential's less what the bare slabs gain in DFT. Band edges are those of the unstrained bulk crystals in HSE06, plus any spin–orbit shift from r²SCAN in VASP, lined up by the atoms' potentials in each slab's middle, and followed to the interface along any field there.", "check_against_measurements": {"summary": "The barriers were compared with published measurements on 249 pairs, whatever face was measured and with a pair's two barriers related by its measured gap, and were 0.45 eV off for electrons and 0.53 for holes (root mean square), with the largest misses on wide gaps. Their differences between two substrates under one metal beat predicting none, though for electrons only narrowly without the gaps of over 5 eV, but those between two metals on one substrate didn't: they were 0.44 eV off against 0.38, though 70% of those measured at 0.2 eV or more had the right sign. The works were compared with those of 62 pairs, mostly from liquid drops on ceramics or glass and then raised by 28% (the median by which the solid metals' calculated surface energies exceed their liquids' measured surface tensions), and were 0.76 J/m² too high on average, most of all on nitrides, SiC and diamond, and their differences were worse than predicting none (1.04 against 0.54 J/m²). The dipole is unchecked. Where two metals' barriers were calculated to differ by 0.65 eV or more, the measured difference was typically a third of that, so a ranking of metals is the calculation's, and may not hold in real contacts. The 25 electron barriers that were calculated at 0.6 eV or less, with 1.5 eV or more for holes, were 0.5 eV too low on average. About a fifth of the library was added after this comparison: most of its magnets, ordered alloys and semimetals, every crystal of over 24 atoms, and those with Pr, Nd or a noble gas. Eleven electron barriers with those metals, seven of them Cr's, were then 0.77 eV off, or 0.43 without Cr on BN, which was 2.2 eV too low. Three more were stopped unfinished.", "properties": {"electron barrier": {"bar": "missed, with an error in a change of substrate of 0.63 eV, against a bar of 0.40 and 1.31 for predicting no change", "least_change_taken_as_resolved": "0.65 eV"}, "hole barrier": {"bar": "missed, with an error in a change of substrate of 0.80 eV, against a bar of 0.40 and 1.71 for predicting no change", "least_change_taken_as_resolved": "0.8 eV"}}, "failed": {"a barrier's change between two metals on one substrate": "an error of 0.44 eV, against a bar of 0.40 and 0.38 for predicting no change", "work of separation": "an error in a change of 1.04 J/m², against a bar of 0.45 and 0.54 for predicting no change"}}, "known_limit": "Against measurements of liquid metals on crystals with a gap, this method's works of separation did worse than predicting no change. They are those of ideal, clean faces, and can be many times the measured ones, above all on diamond, SiC and nitrides.", "warnings": ["Nothing tests how far the two crystals would react in time, or whether this interface could be grown. Other faces, endings or oxygen contents can give very different values."], "caution": "Some of these results are doubtful; see the notes after them.", "substrate": {"formula": "AlWO4", "space_group": "C2/m", "lattice_lengths_A": [9.084, 5.71, 4.547], "face": "(20-1)", "cells_in_the_ending": 1, "outer_planes_before_relaxing": "O₂, Al₂W₂O₄ at 1.5 Å, O₂ at 2.9 Å", "on_the_relaxed_bare_face": "each element's outermost atom lies at a depth of 0.0 Å for O, 1.5 Å for W and 1.7 Å for Al", "hse06_gap_eV": 2.33, "r2scan_rvv10_gap_without_spin_orbit_coupling_eV": 1.41, "spin_orbit_coupling_included": true, "bare_ionisation_energy_eV": 6.97, "bare_electron_affinity_eV": 4.64}, "film": {"formula": "SrSn", "space_group": "Cmcm", "lattice_lengths_A": [5.071, 12.067, 4.5], "face": "(010)", "cells_in_the_ending": 1, "outer_planes_before_relaxing": "Sr, Sn at 0.7 Å, Sn at 2.6 Å", "on_the_relaxed_bare_face": "each element's outermost atom lies at a depth of 0.0 Å for Sr and 0.5 Å for Sn", "note": "The lattice lengths are the unstrained crystal's, and the bare levels the strained film's.", "bare_work_function_eV": 2.17}, "fit": "3 cells of SrSn(010) on 2 of AlWO₄(20-1), with [10-1] along [1-12], in 71.9 Å² and 192 atoms; the film is strained by +3.0% and +2.0% in the plane and −1.0% along its normal", "values": {"electron_barrier_eV": 0.34, "hole_barrier_eV": 1.99, "work_of_separation_J_per_m2": 1.37, "shortest_distance_across_A": 2.3, "interface_dipole_eV": -2.81}, "standard_errors": {"electron_barrier_eV": 0.2, "hole_barrier_eV": 0.2, "interface_dipole_eV": 0.2}, "definitions": {"electron_barrier_eV": "The substrate's conduction edge less the Fermi level.", "hole_barrier_eV": "The Fermi level less the substrate's valence edge.", "work_of_separation_J_per_m2": "The energy to part the interface into two relaxed slabs, with the film still strained.", "shortest_distance_across_A": "The shortest distance between an atom of the substrate and one of the film.", "interface_dipole_eV": "How far joining raises the film's levels against the substrate's, from where a common vacuum level puts them.", "standard_errors": "Rough allowances for tied endings, a field in a slab, charge in r²SCAN's bands or a semimetal's gap on the k-mesh. They aren't statistical, and leave out the method's own error."}, "search": ["the learned potential PET-MAD, with D3's dispersion, relaxed 32 placings, and has a work of separation of 1.27 J/m² for this one", "AlWO₄ ends, before relaxing and in one cell of its face, in O₂, Al₂W₂O₄ at 1.5 Å, O₂ at 2.9 Å", "SrSn ends, before relaxing and in one cell of its face, in Sr, Sn at 0.7 Å, Sn at 2.6 Å"], "other_endings": [], "bonding": "shortest distance across 2.30 Å (Sr–O, the film's atom first); contacts within 1.17 times their covalent radii and 0.7 Å of both atoms' shortest: Sr–O 11.1 per nm² at 2.30–2.74 Å", "structure": {"cell_A": [[-2.855, 6.3, 0.0], [-8.564, -6.3, 0.0], [0.0, 0.0, 48.0]], "symbols": "O O Al O O W W O O Al O O O O Al O O W W O O Al O O O O Al O O W W O O Al O O O O Al O O W W O O Al O O O O Al O O W W O O Al O O O O Al O O W W O O Al O O O O Al O O W W O O Al O O O O Al O O W W O O Al O O O O Al O O W W O O Al O O O O Al O O W W O O Al O O O O Al O O W W O O Al O O O O Al O O W W O O Al O O O O Al O O W W O O Al O O O O Al O O W W O O Al O O Sr Sn Sn Sr Sr Sn Sn Sr Sr Sn Sn Sr Sr Sn Sn Sr Sr Sn Sn Sr Sr Sn Sn Sr", "substrate_atoms": 168, "positions_from_the_learned_potential_A": [[-8.56, -6.27, 7.06], [-8.56, -0.06, 7.31], [-8.56, -3.15, 8.64], [-10.03, -2.0, 8.43], [-7.1, -2.0, 8.43], [-10.09, -0.04, 8.45], [-7.04, -0.04, 8.46], [-1.41, 1.93, 8.44], [-4.3, 1.94, 8.44], [-2.85, 3.08, 8.8], [-8.56, -0.0, 9.81], [-2.86, 6.25, 9.93], [-8.57, -3.14, 10.41], [-2.85, 3.11, 10.58], [-2.86, 0.03, 11.74], [-4.32, 1.23, 11.83], [-1.39, 1.22, 11.83], [-7.27, -3.17, 11.9], [-9.86, -3.17, 11.9], [-9.96, -1.26, 11.83], [-7.17, -1.26, 11.83], [-2.86, 6.24, 11.94], [-2.85, 3.15, 13.18], [-8.56, -3.19, 13.37], [-2.85, 0.01, 13.67], [-2.85, 6.27, 13.86], [-2.85, 3.17, 15.05], [-7.16, -1.91, 15.15], [-9.97, -1.91, 15.15], [-7.26, -0.01, 15.15], [-9.87, -0.01, 15.15], [-4.26, 1.89, 15.16], [-1.45, 1.89, 15.16], [-8.56, -3.19, 15.26], [-2.85, 6.3, 16.45], [-8.56, -0.03, 16.64], [-2.85, 3.16, 16.94], [-8.56, -3.17, 17.13], [-8.56, -6.28, 18.33], [-1.45, 1.24, 18.42], [-4.26, 1.24, 18.42], [-1.55, 3.14, 18.43], [-4.16, 3.14, 18.43], [-7.12, -1.26, 18.43], [-10.01, -1.26, 18.43], [-8.56, -0.04, 18.53], [-8.56, -3.15, 19.73], [-2.85, 3.12, 19.92], [-8.56, -6.29, 20.22], [-8.56, -0.02, 20.41], [-8.56, -3.13, 21.6], [-10.01, -1.91, 21.7], [-7.12, -1.91, 21.7], [-10.12, -0.01, 21.7], [-7.01, -0.01, 21.7], [-1.41, 1.89, 21.71], [-4.3, 1.89, 21.71], [-2.85, 3.11, 21.81], [-2.85, 0.01, 23.0], [-2.85, 6.27, 23.19], [-8.56, -3.13, 23.49], [-2.85, 3.13, 23.68], [-2.86, 0.05, 24.89], [-4.32, 1.24, 25.02], [-1.39, 1.25, 25.02], [-7.27, -3.15, 24.96], [-9.86, -3.15, 24.97], [-9.96, -1.25, 25.03], [-7.16, -1.25, 25.02], [-2.85, 6.26, 25.12], [-2.86, 3.16, 26.29], [-8.55, -3.16, 26.47], [-2.88, 0.06, 26.85], [-2.85, 6.29, 27.03], [-2.85, 3.21, 28.06], [-7.13, -2.0, 28.61], [-9.96, -1.97, 28.44], [-7.28, 0.04, 28.39], [-9.84, -0.01, 28.34], [-4.25, 2.01, 28.61], [-1.48, 1.97, 28.44], [-8.57, -3.21, 28.24], [-8.57, -6.28, 29.58], [-8.58, -0.13, 29.92], [-5.71, 0.03, 7.06], [-2.86, -0.06, 7.31], [-5.71, 3.15, 8.64], [-4.32, -2.0, 8.43], [-4.25, 4.3, 8.43], [-4.38, -0.04, 8.45], [-1.33, -0.04, 8.46], [-7.12, 1.93, 8.44], [-7.16, -4.36, 8.44], [-5.71, -3.22, 8.8], [-2.86, -0.0, 9.81], [-5.71, -0.05, 9.93], [-5.71, 3.16, 10.41], [-5.71, -3.19, 10.58], [-8.57, 0.03, 11.74], [-7.18, -5.07, 11.83], [-7.1, 1.22, 11.83], [-4.41, 3.13, 11.9], [-7.01, 3.13, 11.9], [-4.25, -1.26, 11.83], [-4.31, 5.04, 11.83], [-5.71, -0.06, 11.94], [-5.71, -3.15, 13.18], [-5.71, 3.11, 13.37], [-8.56, 0.01, 13.67], [-5.71, -0.03, 13.86], [-5.71, -3.13, 15.05], [-4.3, 4.39, 15.15], [-4.26, -1.91, 15.15], [-1.55, -0.01, 15.15], [-4.16, -0.01, 15.15], [-7.12, -4.41, 15.16], [-7.16, 1.89, 15.16], [-5.71, 3.11, 15.26], [-5.71, -0.0, 16.45], [-2.85, -0.03, 16.64], [-5.71, -3.14, 16.94], [-5.71, 3.13, 17.13], [-5.71, 0.02, 18.33], [-7.16, 1.24, 18.42], [-7.12, -5.06, 18.42], [-4.41, -3.16, 18.43], [-7.01, -3.16, 18.43], [-4.26, 5.04, 18.43], [-4.3, -1.26, 18.43], [-2.85, -0.04, 18.53], [-5.71, 3.15, 19.73], [-5.71, -3.18, 19.92], [-5.71, 0.01, 20.22], [-2.85, -0.02, 20.41], [-5.71, 3.17, 21.6], [-4.3, -1.91, 21.7], [-4.26, 4.39, 21.7], [-4.41, -0.01, 21.7], [-1.3, -0.01, 21.7], [-7.12, 1.89, 21.71], [-7.16, -4.41, 21.71], [-5.71, -3.19, 21.81], [-8.56, 0.01, 23.0], [-5.71, -0.03, 23.19], [-5.71, 3.17, 23.49], [-5.71, -3.17, 23.68], [-8.56, 0.04, 24.89], [-7.16, -5.06, 25.03], [-7.11, 1.24, 25.02], [-4.41, 3.15, 24.96], [-7.01, 3.15, 24.96], [-4.25, -1.24, 25.04], [-4.32, 5.06, 25.03], [-5.71, -0.04, 25.11], [-5.71, -3.13, 26.29], [-5.71, 3.1, 26.46], [-8.53, -0.0, 26.86], [-5.72, -0.01, 27.06], [-5.72, -3.13, 28.05], [-4.32, 4.35, 28.44], [-4.26, -1.97, 28.48], [-1.58, 0.01, 28.36], [-4.14, -0.03, 28.35], [-7.09, -4.34, 28.46], [-7.18, 1.97, 28.49], [-5.71, 3.12, 28.22], [-5.68, 0.03, 29.69], [-2.86, 0.08, 29.87], [-7.39, 0.94, 40.94], [-10.72, -0.11, 40.46], [-5.01, -0.11, 38.52], [-8.35, -1.16, 37.83], [-5.01, -0.14, 35.02], [-8.37, -1.12, 34.44], [-7.42, 1.19, 32.78], [-10.48, -0.05, 31.68], [-9.3, -3.26, 40.94], [-4.06, 1.99, 40.46], [-6.92, -4.31, 38.52], [-1.69, 0.94, 37.83], [-6.95, -4.21, 35.05], [-1.67, 0.88, 34.33], [-9.34, -3.28, 32.56], [-4.16, 1.57, 31.26], [-2.64, -1.16, 40.94], [-5.96, -2.21, 40.46], [-3.11, 4.09, 38.52], [-6.44, 3.04, 37.83], [-3.08, 4.03, 35.0], [-6.37, 3.06, 34.62], [-2.64, -1.34, 32.63], [-6.55, -1.67, 31.18]], "relaxed_positions_A": [[-8.56, -6.27, 7.06], [-8.56, -0.06, 7.31], [-8.56, -3.15, 8.64], [-10.03, -2.0, 8.43], [-7.1, -2.0, 8.43], [-10.09, -0.04, 8.45], [-7.04, -0.04, 8.46], [-1.41, 1.93, 8.44], [-4.3, 1.94, 8.44], [-2.85, 3.08, 8.8], [-8.56, -0.0, 9.81], [-2.86, 6.25, 9.93], [-8.57, -3.14, 10.41], [-2.85, 3.11, 10.58], [-2.86, 0.03, 11.74], [-4.32, 1.23, 11.83], [-1.39, 1.22, 11.83], [-7.27, -3.17, 11.9], [-9.86, -3.17, 11.9], [-9.96, -1.26, 11.83], [-7.17, -1.26, 11.83], [-2.86, 6.24, 11.94], [-2.85, 3.15, 13.18], [-8.56, -3.19, 13.37], [-2.85, 0.01, 13.67], [-2.85, 6.27, 13.86], [-2.85, 3.17, 15.05], [-7.16, -1.91, 15.15], [-9.97, -1.91, 15.15], [-7.26, -0.01, 15.15], [-9.87, -0.01, 15.15], [-4.26, 1.89, 15.16], [-1.45, 1.89, 15.16], [-8.56, -3.19, 15.26], [-2.85, 6.3, 16.45], [-8.56, -0.03, 16.64], [-2.85, 3.16, 16.94], [-8.56, -3.17, 17.13], [-8.56, -6.28, 18.33], [-1.45, 1.24, 18.42], [-4.26, 1.24, 18.42], [-1.55, 3.14, 18.43], [-4.16, 3.14, 18.43], [-7.12, -1.26, 18.43], [-10.01, -1.26, 18.43], [-8.56, -0.04, 18.53], [-8.56, -3.15, 19.73], [-2.85, 3.12, 19.92], [-8.56, -6.29, 20.22], [-8.56, -0.02, 20.41], [-8.56, -3.13, 21.6], [-10.01, -1.91, 21.7], [-7.12, -1.91, 21.7], [-10.12, -0.01, 21.7], [-7.01, -0.01, 21.7], [-1.41, 1.89, 21.71], [-4.3, 1.89, 21.71], [-2.85, 3.11, 21.81], [-2.85, 0.01, 23.0], [-2.85, 6.27, 23.19], [-8.56, -3.13, 23.49], [-2.85, 3.13, 23.68], [-2.86, 0.04, 24.9], [-4.31, 1.25, 25.0], [-1.4, 1.25, 25.01], [-7.27, -3.15, 24.96], [-9.86, -3.15, 24.97], [-9.97, -1.25, 25.02], [-7.15, -1.25, 25.01], [-2.85, 6.27, 25.14], [-2.86, 3.16, 26.28], [-8.55, -3.17, 26.47], [-2.87, 0.05, 26.83], [-2.84, 6.28, 27.03], [-2.85, 3.2, 28.07], [-7.13, -2.0, 28.59], [-9.97, -1.99, 28.44], [-7.32, 0.02, 28.38], [-9.8, -0.03, 28.35], [-4.25, 1.98, 28.58], [-1.48, 1.95, 28.4], [-8.57, -3.22, 28.26], [-8.58, -6.31, 29.57], [-8.58, -0.15, 29.98], [-5.71, 0.03, 7.06], [-2.86, -0.06, 7.31], [-5.71, 3.15, 8.64], [-4.32, -2.0, 8.43], [-4.25, 4.3, 8.43], [-4.38, -0.04, 8.45], [-1.33, -0.04, 8.46], [-7.12, 1.93, 8.44], [-7.16, -4.36, 8.44], [-5.71, -3.22, 8.8], [-2.86, -0.0, 9.81], [-5.71, -0.05, 9.93], [-5.71, 3.16, 10.41], [-5.71, -3.19, 10.58], [-8.57, 0.03, 11.74], [-7.18, -5.07, 11.83], [-7.1, 1.22, 11.83], [-4.41, 3.13, 11.9], [-7.01, 3.13, 11.9], [-4.25, -1.26, 11.83], [-4.31, 5.04, 11.83], [-5.71, -0.06, 11.94], [-5.71, -3.15, 13.18], [-5.71, 3.11, 13.37], [-8.56, 0.01, 13.67], [-5.71, -0.03, 13.86], [-5.71, -3.13, 15.05], [-4.3, 4.39, 15.15], [-4.26, -1.91, 15.15], [-1.55, -0.01, 15.15], [-4.16, -0.01, 15.15], [-7.12, -4.41, 15.16], [-7.16, 1.89, 15.16], [-5.71, 3.11, 15.26], [-5.71, -0.0, 16.45], [-2.85, -0.03, 16.64], [-5.71, -3.14, 16.94], [-5.71, 3.13, 17.13], [-5.71, 0.02, 18.33], [-7.16, 1.24, 18.42], [-7.12, -5.06, 18.42], [-4.41, -3.16, 18.43], [-7.01, -3.16, 18.43], [-4.26, 5.04, 18.43], [-4.3, -1.26, 18.43], [-2.85, -0.04, 18.53], [-5.71, 3.15, 19.73], [-5.71, -3.18, 19.92], [-5.71, 0.01, 20.22], [-2.85, -0.02, 20.41], [-5.71, 3.17, 21.6], [-4.3, -1.91, 21.7], [-4.26, 4.39, 21.7], [-4.41, -0.01, 21.7], [-1.3, -0.01, 21.7], [-7.12, 1.89, 21.71], [-7.16, -4.41, 21.71], [-5.71, -3.19, 21.81], [-8.56, 0.01, 23.0], [-5.71, -0.03, 23.19], [-5.71, 3.17, 23.49], [-5.71, -3.17, 23.68], [-8.56, 0.03, 24.91], [-7.15, -5.05, 25.01], [-7.11, 1.25, 25.0], [-4.42, 3.15, 24.96], [-7.0, 3.15, 24.96], [-4.26, -1.25, 25.03], [-4.31, 5.05, 25.03], [-5.71, -0.03, 25.13], [-5.71, -3.13, 26.29], [-5.71, 3.09, 26.47], [-8.53, 0.01, 26.82], [-5.71, -0.0, 27.05], [-5.72, -3.15, 28.07], [-4.32, 4.34, 28.41], [-4.27, -1.97, 28.47], [-1.57, -0.01, 28.36], [-4.14, -0.05, 28.34], [-7.1, -4.36, 28.47], [-7.19, 1.98, 28.5], [-5.71, 3.1, 28.23], [-5.67, 0.02, 29.68], [-2.84, 0.12, 29.87], [-7.44, 0.9, 40.93], [-10.77, -0.15, 40.46], [-5.06, -0.15, 38.52], [-8.39, -1.2, 37.83], [-5.05, -0.17, 34.99], [-8.43, -1.16, 34.42], [-7.43, 1.19, 32.76], [-10.47, -0.09, 31.65], [-9.34, -3.3, 40.93], [-4.1, 1.95, 40.46], [-6.96, -4.35, 38.52], [-1.73, 0.9, 37.83], [-6.98, -4.25, 35.02], [-1.71, 0.83, 34.28], [-9.36, -3.33, 32.48], [-4.24, 1.54, 31.25], [-2.68, -1.2, 40.93], [-6.01, -2.25, 40.46], [-3.15, 4.05, 38.52], [-6.49, 3.0, 37.83], [-3.13, 3.99, 34.96], [-6.41, 3.04, 34.66], [-2.72, -1.42, 32.54], [-6.6, -1.66, 31.16]], "largest_force_eV_per_A": 0.062}, "notes_on_the_results": {"warnings": ["Alone, the slab of AlWO₄ has states deep in its gap, as a face that isn't fully reconstructed does. Its bare levels, the dipole and the work may therefore be far from a real surface's, and so may the line-up where the crystals hardly bond.", "The Fermi level has reached r²SCAN's own conduction band, whose carriers hold it back, so the barriers are less sure. The edges are read just behind the relaxed atoms."]}, "run_times": ["structure search with the learned potential PET-MAD and D3 (192 atoms): 534 s on 16 vCPUs (AMD EPYC).", "r²SCAN+rVV10 potentials and edges of a bulk crystal in our DFT code (12 atoms): 7 s on 16 vCPUs (Intel Xeon).", "HSE06 band edges of a bulk crystal in our DFT code (12 atoms): 13 s on 16 vCPUs (AMD EPYC).", "r²SCAN+rVV10 relaxation of a slab in our DFT code, 2 runs (168 to 192 atoms): 638 to 861 s each on 16 vCPUs (AMD EPYC, Intel Xeon).", "r²SCAN+rVV10 single point of a slab in our DFT code (192 atoms): 285 s on 60 vCPUs (AMD EPYC).", "r²SCAN+rVV10 single point of a slab in our DFT code (168 atoms): 455 s on 16 vCPUs (Intel Xeon).", "r²SCAN+rVV10 relaxation of a slab in our DFT code (24 atoms): 108 s on 16 vCPUs (Intel Xeon).", "r²SCAN+rVV10 single point of a slab in our DFT code (24 atoms): 139 s on 16 vCPUs (Intel Xeon)."]}